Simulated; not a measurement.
{"material": "I4/mmm Dy₂O₂Te(102) on I-42m Ag₂BaGeS₄(110)", "family": "junctions of semiconductors and insulators", "design": {"substrate": "Ag2BaGeS4", "film": "Dy2O2Te", "fit": 1}, "method": "One abrupt interface between two stoichiometric slabs in vacuum, at 0 K, with the film strained to the substrate. Indices are on the axes of each space group's standard setting. Each crystal was relaxed beforehand in r²SCAN+rVV10 in VASP. The learned potential PET-MAD ranked its faces and endings, and with D3 chose the arrangement, and but for magnetic metals and some other magnets set the film's thinning and inner displacements and each slab's far face, which DFT holds as they are. r²SCAN+rVV10 in our DFT code (PAW, 480 eV, dipole correction) relaxed up to 6 Å on each side of the interface, and the same atoms of each slab alone, for up to three pairs of endings. The values are those of the pair with the highest work of separation less the cost of its two cuts, which is the potential's less what the bare slabs gain in DFT. Band edges are those of the unstrained bulk crystals in HSE06, plus any spin–orbit shift from r²SCAN in VASP, lined up by the atoms' potentials in each slab's middle, and followed to the interface along any field there.", "check_against_measurements": {"summary": "The valence offsets were compared with published measurements on 103 pairs, whatever face was measured, and the conduction offsets on 40, many of them derived from measured gaps. They were 0.91 and 0.93 eV off (root mean square). Half of the valence offsets were within 0.38 eV, but 19 missed by over 1 eV, and the worst by 3.9 eV. Sorted afterwards, those with a face that is said to be made neutral by a partly filled plane, or with a warning of a field, did no better than predicting no change, and those with a gap of over 6 eV were about 1.2 eV off. The work and the dipole are unchecked. About a fifth of the library was added after this comparison: most of its magnets, ordered alloys and semimetals, every crystal of over 24 atoms, and those with Pr, Nd or a noble gas.", "properties": {"valence offset": {"bar": "missed, with a mean error in a change of 0.92 eV, against a bar of 0.35 and 1.76 for predicting no change", "least_change_taken_as_resolved": "0.95 eV"}, "conduction offset": {"bar": "missed, with a mean error in a change of 0.70 eV, against a bar of 0.35 and 1.42 for predicting no change", "least_change_taken_as_resolved": "0.95 eV"}}}, "known_limit": "Where our DFT code holds a lanthanide's 4f shell in the core, it uses pslibrary's PAW files with an added f projector. That projector was set by agreement with VASP, so a repeat in VASP isn't wholly independent. Our DFT code often warns that a k-mesh, which is shifted off Γ, lacks the crystal's symmetry. For 107 bulk crystals with that warning, the HSE06 gaps were within 0.1 eV of VASP's. Its effect on the slabs is untested.", "warnings": ["The 4f electrons of Dy are held in the core, as for a trivalent atom, by pslibrary's PAW files with an added f projector that was set by agreement with VASP.", "Nothing tests how far the two crystals would react in time, or whether this interface could be grown. Other faces, endings or oxygen contents can give very different values."], "caution": "Some of these results are doubtful; see the notes after them.", "substrate": {"formula": "Ag2BaGeS4", "space_group": "I-42m", "lattice_lengths_A": [6.813, 6.813, 8.001], "face": "(110)", "cells_in_the_ending": 1, "outer_planes_before_relaxing": "Ag, S at 0.6 Å, BaGeS₂ at 2.4 Å (the cut goes through a plane of Ag₂, and leaves it partly filled, with Ag)", "on_the_relaxed_bare_face": "each element's outermost atom lies at a depth of 0.0 Å for S, 0.1 Å for Ag, 1.8 Å for Ge and 2.0 Å for Ba", "hse06_gap_eV": 1.63, "r2scan_rvv10_gap_without_spin_orbit_coupling_eV": 0.98, "spin_orbit_coupling_included": true, "bare_ionisation_energy_eV": 4.81, "bare_electron_affinity_eV": 3.19}, "film": {"formula": "Dy2O2Te", "space_group": "I4/mmm", "lattice_lengths_A": [3.899, 3.899, 12.369], "face": "(102)", "cells_in_the_ending": 1, "outer_planes_before_relaxing": "Dy, O₂Te at 0.6 Å, Dy at 1.2 Å, Dy at 1.6 Å", "on_the_relaxed_bare_face": "each element's outermost atom lies at a depth of 0.0 Å for Dy, 0.3 Å for O and 0.3 Å for Te", "note": "The lattice lengths are the unstrained crystal's, and the bare levels the strained film's.", "hse06_gap_eV": 1.67, "r2scan_rvv10_gap_without_spin_orbit_coupling_eV": 1.45, "spin_orbit_coupling_included": true, "bare_ionisation_energy_eV": 4.01, "bare_electron_affinity_eV": 2.35}, "fit": "2 cells of Dy₂O₂Te(102) on 3 of Ag₂BaGeS₄(110), with [010] along [001], in 115.6 Å² and 260 atoms; the film is strained by +2.6% and −1.2% in the plane and +0.1% along its normal", "values": {"valence_offset_eV": 0.01, "conduction_offset_eV": 0.05, "work_of_separation_J_per_m2": 0.83, "shortest_distance_across_A": 2.25, "interface_dipole_eV": -0.79, "alignment": "between types I and II, as the two valence edges are nearly level"}, "standard_errors": {}, "definitions": {"valence_offset_eV": "The film's valence edge less the substrate's.", "conduction_offset_eV": "The film's conduction edge less the substrate's.", "work_of_separation_J_per_m2": "The energy to part the interface into two relaxed slabs, with the film still strained.", "shortest_distance_across_A": "The shortest distance between an atom of the substrate and one of the film.", "interface_dipole_eV": "How far joining raises the film's levels against the substrate's, from where a common vacuum level puts them."}, "search": ["the learned potential PET-MAD, with D3's dispersion, relaxed 32 placings, and has a work of separation of 0.83 J/m² for this one", "Ag₂BaGeS₄ ends, before relaxing and in one cell of its face, in Ag, S at 0.6 Å, BaGeS₂ at 2.4 Å (the cut goes through a plane of Ag₂, and leaves it partly filled, with Ag)", "Dy₂O₂Te ends, before relaxing and in one cell of its face, in Dy, O₂Te at 0.6 Å, Dy at 1.2 Å, Dy at 1.6 Å", "the potential has no spin, and was given Y in place of Dy"], "other_endings": [], "bonding": "shortest distance across 2.25 Å (O–Ag, the film's atom first); contacts within 1.17 times their covalent radii and 0.7 Å of both atoms' shortest: O–Ag 1.7 per nm² at 2.25–2.34 Å, Dy–S 2.6 per nm² at 2.66–3.13 Å, Te–Ag 3.5 per nm² at 2.73–2.88 Å, Dy–Ag 1.7 per nm² at 3.29–3.38 Å", "structure": {"cell_A": [[5.112, 6.155, 0.0], [-13.674, 6.155, 0.0], [0.0, 0.0, 60.48]], "symbols": "Ag S Ba Ge S S S Ag Ag S Ba Ge S S S Ag Ag S Ba Ge S S S Ag Ag S Ba Ge S S S Ag Ag S Ba Ge S S S Ag Ag S Ba Ge S S S Ag Ag S Ba Ge S S S Ag Ag S Ba Ge S S S Ag Ag S Ba Ge S S S Ag Ag S Ba Ge S S S Ag Ag S Ba Ge S S S Ag Ag S Ba Ge S S S Ag Ag S Ba Ge S S S Ag Ag S Ba Ge S S S Ag Ag S Ba Ge S S S Ag Dy O O Te Dy Dy O O Te Dy Dy O O Te Dy Dy O O Te Dy Dy O O Te Dy Dy O O Te Dy Dy O O Te Dy Dy O O Te Dy Dy O O Te Dy Dy O O Te Dy Dy O O Te Dy Dy O O Te Dy Dy O O Te Dy Dy O O Te Dy Dy O O Te Dy Dy O O Te Dy Dy O O Te Dy Dy O O Te Dy Dy O O Te Dy Dy O O Te Dy Dy O O Te Dy Dy O O Te Dy Dy O O Te Dy Dy O O Te Dy Dy O O Te Dy Dy O O Te Dy Dy O O Te Dy Dy O O Te Dy", "substrate_atoms": 120, "positions_from_the_learned_potential_A": [[-10.67, 6.5, 6.9], [-5.83, 8.4, 6.75], [-7.35, 6.09, 8.75], [-4.86, 9.14, 8.6], [-10.46, 5.14, 8.82], [-2.66, 8.95, 8.58], [-5.67, 8.23, 10.48], [-8.29, 8.88, 11.02], [-4.02, 6.48, 11.16], [-8.2, 5.16, 11.68], [-4.86, 9.23, 13.49], [-7.41, 6.16, 13.49], [-1.76, 8.29, 13.49], [-11.47, 5.95, 13.49], [-8.21, 5.19, 15.32], [-4.28, 6.16, 15.9], [-7.99, 9.23, 15.9], [-5.66, 8.27, 16.48], [-7.41, 6.16, 18.3], [-4.86, 9.23, 18.3], [-10.58, 5.21, 18.3], [-2.65, 9.03, 18.3], [-5.66, 8.27, 20.13], [-7.99, 9.23, 20.71], [-4.28, 6.16, 20.71], [-8.21, 5.19, 21.29], [-4.86, 9.23, 23.12], [-7.41, 6.16, 23.12], [-1.76, 8.29, 23.12], [-11.47, 5.95, 23.12], [-8.27, 5.18, 24.9], [-4.15, 6.46, 25.45], [-8.31, 8.93, 25.64], [-5.74, 8.37, 26.03], [-7.22, 5.9, 27.72], [-4.9, 9.2, 27.91], [-10.48, 5.22, 28.07], [-2.7, 8.96, 27.94], [-5.88, 7.97, 29.48], [-9.64, 6.85, 29.93], [1.85, 6.5, 6.9], [1.58, 2.25, 6.75], [-8.5, 12.25, 8.75], [-11.12, 9.14, 8.6], [2.07, 5.14, 8.82], [-8.92, 8.95, 8.58], [-11.94, 8.23, 10.48], [-0.88, 2.73, 11.02], [-10.28, 6.48, 11.16], [-9.35, 11.31, 11.68], [-11.12, 9.23, 13.49], [0.0, 0.0, 13.49], [-8.02, 8.29, 13.49], [1.06, 5.95, 13.49], [-9.36, 11.35, 15.32], [-10.54, 6.16, 15.9], [-0.57, 3.08, 15.9], [-11.92, 8.27, 16.48], [0.0, 0.0, 18.3], [-11.12, 9.23, 18.3], [1.95, 5.21, 18.3], [-8.91, 9.03, 18.3], [-11.92, 8.27, 20.13], [-0.57, 3.08, 20.71], [-10.54, 6.16, 20.71], [4.31, 5.19, 21.29], [2.56, 3.08, 23.12], [0.0, 0.0, 23.12], [-8.02, 8.29, 23.12], [1.06, 5.95, 23.12], [-9.32, 11.32, 24.99], [-10.44, 6.38, 25.61], [-0.52, 3.19, 25.57], [1.72, 2.24, 26.21], [-13.65, 6.14, 27.96], [2.55, 3.14, 28.1], [2.03, 5.28, 28.37], [-8.93, 8.99, 28.12], [-11.89, 8.05, 29.8], [1.73, 3.43, 31.67], [-4.41, 6.5, 6.9], [-4.68, 2.25, 6.75], [-1.09, 6.09, 8.75], [-3.71, 2.98, 8.6], [-4.19, 5.14, 8.82], [-1.51, 2.8, 8.58], [-4.52, 2.07, 10.48], [-2.03, 8.88, 11.02], [2.24, 6.48, 11.16], [-1.94, 5.16, 11.68], [-3.71, 3.08, 13.49], [-1.15, 6.16, 13.49], [-0.61, 2.13, 13.49], [-5.21, 5.95, 13.49], [-1.95, 5.19, 15.32], [1.98, 6.16, 15.9], [-6.84, 3.08, 15.9], [-4.51, 2.12, 16.48], [-1.15, 6.16, 18.3], [-3.71, 3.08, 18.3], [-4.31, 5.21, 18.3], [-1.5, 2.87, 18.3], [-4.51, 2.12, 20.13], [-6.84, 3.08, 20.71], [1.98, 6.16, 20.71], [-1.95, 5.19, 21.29], [-3.71, 3.08, 23.12], [-1.15, 6.16, 23.12], [-0.61, 2.13, 23.12], [-5.21, 5.95, 23.12], [-1.95, 5.17, 24.93], [2.2, 6.19, 25.68], [-2.11, 8.89, 25.53], [-4.23, 2.11, 26.02], [-1.04, 6.23, 27.73], [-3.56, 3.09, 27.9], [-4.09, 5.25, 27.74], [-1.41, 3.04, 28.47], [-4.88, 2.31, 29.44], [-4.03, 6.21, 30.04], [1.92, 3.43, 53.73], [-8.33, 4.13, 53.29], [-0.04, 2.45, 53.48], [-11.1, 6.43, 53.42], [-5.18, 9.31, 52.79], [-1.78, 9.09, 52.11], [1.75, 3.56, 51.65], [-6.32, 5.06, 51.65], [-1.06, 5.89, 51.76], [-0.25, 2.62, 51.24], [-10.41, 8.46, 50.58], [-1.79, 9.1, 49.95], [-12.42, 7.53, 50.06], [-9.64, 5.23, 50.08], [-3.73, 8.11, 49.4], [-2.8, 4.74, 48.96], [-10.36, 8.42, 48.38], [-2.23, 6.87, 48.4], [0.54, 4.57, 48.39], [-12.33, 7.45, 47.83], [-8.87, 7.18, 47.3], [-2.74, 4.69, 46.73], [-10.83, 6.21, 46.75], [-8.07, 3.91, 46.74], [-4.7, 3.72, 46.18], [-1.24, 3.45, 45.65], [-8.78, 7.11, 45.08], [-0.65, 5.55, 45.1], [2.12, 3.25, 45.09], [-10.75, 6.14, 44.52], [-7.29, 5.87, 44.0], [-1.16, 3.37, 43.43], [-9.25, 4.9, 43.45], [-3.93, 5.68, 43.44], [-3.12, 2.41, 42.87], [0.34, 2.13, 42.35], [-7.2, 5.8, 41.78], [0.93, 4.24, 41.8], [-9.98, 8.1, 41.79], [-9.17, 4.83, 41.22], [-5.71, 4.55, 40.7], [0.42, 2.06, 40.13], [-7.67, 3.58, 40.15], [-2.35, 4.36, 40.14], [-1.54, 1.09, 39.57], [-11.76, 6.98, 39.05], [-5.62, 4.48, 38.48], [-11.16, 9.08, 38.49], [-8.4, 6.78, 38.49], [-7.59, 3.51, 37.92], [-1.57, 6.32, 37.4], [-11.67, 6.9, 36.83], [-3.54, 5.35, 36.84], [-0.77, 3.05, 36.84], [-8.53, 12.1, 36.3], [-10.16, 5.67, 35.8], [-1.49, 6.25, 35.18], [-9.57, 7.79, 35.25], [-7.0, 5.32, 35.19], [-3.49, 5.32, 34.62], [-0.05, 4.98, 34.06], [-10.13, 5.7, 33.58], [-2.0, 4.07, 33.56], [0.78, 1.67, 33.68], [-6.97, 10.88, 33.08], [-8.67, 4.5, 32.44], [-0.07, 4.88, 31.78], [-8.26, 6.6, 31.72], [-5.23, 4.68, 32.06], [-2.06, 3.97, 31.37], [-0.64, 0.35, 53.73], [-5.77, 7.21, 53.29], [2.51, 5.53, 53.48], [-8.55, 9.51, 53.42], [-7.74, 6.24, 52.79], [-4.34, 6.01, 52.11], [-0.8, 0.48, 51.65], [-3.76, 8.14, 51.65], [-3.62, 2.81, 51.76], [2.31, 5.7, 51.24], [-7.86, 11.54, 50.58], [-4.34, 6.02, 49.95], [-9.87, 10.61, 50.06], [-7.09, 8.3, 50.08], [-6.29, 5.04, 49.4], [-0.25, 7.82, 48.96], [-7.81, 11.5, 48.38], [-4.79, 3.79, 48.4], [-2.02, 1.49, 48.39], [-9.77, 10.53, 47.83], [-6.32, 10.26, 47.3], [-0.18, 7.76, 46.73], [-8.28, 9.29, 46.75], [-5.51, 6.99, 46.74], [-2.15, 6.8, 46.18], [1.31, 6.52, 45.65], [-6.23, 10.19, 45.08], [-3.21, 2.48, 45.1], [4.67, 6.33, 45.09], [-8.19, 9.22, 44.52], [-4.73, 8.95, 44.0], [1.4, 6.45, 43.43], [-6.7, 7.98, 43.45], [-1.37, 8.75, 43.44], [-0.57, 5.48, 42.87], [2.89, 5.21, 42.35], [-4.65, 8.87, 41.78], [-1.63, 1.16, 41.8], [-7.42, 11.18, 41.79], [-6.61, 7.9, 41.22], [-3.15, 7.63, 40.7], [2.98, 5.14, 40.13], [-5.12, 6.66, 40.15], [0.21, 7.44, 40.14], [1.02, 4.17, 39.57], [-9.2, 10.05, 39.05], [-3.07, 7.56, 38.48], [-8.61, 12.16, 38.49], [-5.84, 9.86, 38.49], [-5.03, 6.59, 37.92], [-4.13, 3.24, 37.4], [-9.11, 9.98, 36.83], [-0.98, 8.43, 36.84], [1.79, 6.13, 36.84], [-11.1, 9.02, 36.28], [-7.61, 8.73, 35.76], [-4.05, 3.17, 35.17], [-7.02, 10.83, 35.24], [-4.39, 8.41, 35.1], [-0.88, 8.34, 34.6], [-2.52, 1.94, 34.08], [-7.62, 8.74, 33.47], [0.65, 7.06, 33.56], [3.42, 4.84, 33.3], [-9.6, 7.8, 33.07], [-6.17, 7.69, 32.2], [-2.51, 1.97, 31.89], [-5.48, 9.76, 31.98], [-2.28, 7.52, 31.73], [0.95, 6.81, 31.4]], "relaxed_positions_A": [[-10.67, 6.5, 6.9], [-5.83, 8.4, 6.75], [-7.35, 6.09, 8.75], [-4.86, 9.14, 8.6], [-10.46, 5.14, 8.82], [-2.66, 8.95, 8.58], [-5.67, 8.23, 10.48], [-8.29, 8.88, 11.02], [-4.02, 6.48, 11.16], [-8.2, 5.16, 11.68], [-4.86, 9.23, 13.49], [-7.41, 6.16, 13.49], [-1.76, 8.29, 13.49], [-11.47, 5.95, 13.49], [-8.21, 5.19, 15.32], [-4.28, 6.16, 15.9], [-7.99, 9.23, 15.9], [-5.66, 8.27, 16.48], [-7.41, 6.16, 18.3], [-4.86, 9.23, 18.3], [-10.58, 5.21, 18.3], [-2.65, 9.03, 18.3], [-5.66, 8.27, 20.13], [-7.99, 9.23, 20.71], [-4.28, 6.16, 20.71], [-8.21, 5.19, 21.29], [-4.86, 9.23, 23.12], [-7.41, 6.16, 23.12], [-1.76, 8.29, 23.12], [-11.47, 5.95, 23.12], [-8.29, 5.18, 24.9], [-4.15, 6.47, 25.45], [-8.29, 8.93, 25.64], [-5.74, 8.37, 26.03], [-7.23, 5.9, 27.72], [-4.91, 9.2, 27.92], [-10.48, 5.22, 28.08], [-2.71, 8.95, 27.94], [-5.92, 7.98, 29.48], [-9.67, 6.78, 30.01], [1.85, 6.5, 6.9], [1.58, 2.25, 6.75], [-8.5, 12.25, 8.75], [-11.12, 9.14, 8.6], [2.07, 5.14, 8.82], [-8.92, 8.95, 8.58], [-11.94, 8.23, 10.48], [-0.88, 2.73, 11.02], [-10.28, 6.48, 11.16], [-9.35, 11.31, 11.68], [-11.12, 9.23, 13.49], [0.0, 0.0, 13.49], [-8.02, 8.29, 13.49], [1.06, 5.95, 13.49], [-9.36, 11.35, 15.32], [-10.54, 6.16, 15.9], [-0.57, 3.08, 15.9], [-11.92, 8.27, 16.48], [0.0, 0.0, 18.3], [-11.12, 9.23, 18.3], [1.95, 5.21, 18.3], [-8.91, 9.03, 18.3], [-11.92, 8.27, 20.13], [-0.57, 3.08, 20.71], [-10.54, 6.16, 20.71], [4.31, 5.19, 21.29], [2.56, 3.08, 23.12], [0.0, 0.0, 23.12], [-8.02, 8.29, 23.12], [1.06, 5.95, 23.12], [-9.32, 11.31, 24.98], [-10.44, 6.38, 25.63], [-0.52, 3.21, 25.59], [1.71, 2.23, 26.2], [-13.66, 6.13, 27.95], [2.55, 3.12, 28.09], [2.02, 5.26, 28.36], [-8.93, 8.98, 28.1], [-11.89, 8.03, 29.79], [1.8, 3.47, 31.63], [-4.41, 6.5, 6.9], [-4.68, 2.25, 6.75], [-1.09, 6.09, 8.75], [-3.71, 2.98, 8.6], [-4.19, 5.14, 8.82], [-1.51, 2.8, 8.58], [-4.52, 2.07, 10.48], [-2.03, 8.88, 11.02], [2.24, 6.48, 11.16], [-1.94, 5.16, 11.68], [-3.71, 3.08, 13.49], [-1.15, 6.16, 13.49], [-0.61, 2.13, 13.49], [-5.21, 5.95, 13.49], [-1.95, 5.19, 15.32], [1.98, 6.16, 15.9], [-6.84, 3.08, 15.9], [-4.51, 2.12, 16.48], [-1.15, 6.16, 18.3], [-3.71, 3.08, 18.3], [-4.31, 5.21, 18.3], [-1.5, 2.87, 18.3], [-4.51, 2.12, 20.13], [-6.84, 3.08, 20.71], [1.98, 6.16, 20.71], [-1.95, 5.19, 21.29], [-3.71, 3.08, 23.12], [-1.15, 6.16, 23.12], [-0.61, 2.13, 23.12], [-5.21, 5.95, 23.12], [-1.97, 5.16, 24.92], [2.23, 6.21, 25.68], [-2.1, 8.89, 25.54], [-4.24, 2.1, 26.02], [-1.06, 6.2, 27.75], [-3.58, 3.07, 27.91], [-4.1, 5.23, 27.73], [-1.43, 3.02, 28.46], [-4.92, 2.3, 29.43], [-4.04, 6.21, 30.01], [1.92, 3.44, 53.73], [-8.32, 4.14, 53.29], [-0.04, 2.46, 53.48], [-11.1, 6.44, 53.42], [-5.17, 9.32, 52.78], [-1.77, 9.1, 52.11], [1.76, 3.57, 51.65], [-6.31, 5.07, 51.64], [-1.05, 5.9, 51.76], [-0.24, 2.63, 51.23], [-10.41, 8.47, 50.57], [-1.78, 9.11, 49.94], [-12.41, 7.54, 50.06], [-9.64, 5.24, 50.07], [-3.73, 8.12, 49.39], [-2.8, 4.75, 48.96], [-10.36, 8.43, 48.38], [-2.22, 6.88, 48.39], [0.54, 4.58, 48.39], [-12.32, 7.46, 47.82], [-8.86, 7.19, 47.3], [-2.73, 4.7, 46.73], [-10.83, 6.22, 46.74], [-8.06, 3.92, 46.74], [-4.69, 3.73, 46.17], [-1.24, 3.46, 45.65], [-8.78, 7.12, 45.08], [-0.64, 5.56, 45.09], [2.12, 3.26, 45.09], [-10.74, 6.15, 44.52], [-7.28, 5.88, 44.0], [-1.15, 3.38, 43.42], [-9.25, 4.91, 43.44], [-3.92, 5.69, 43.44], [-3.11, 2.41, 42.87], [0.34, 2.14, 42.35], [-7.19, 5.81, 41.77], [0.94, 4.25, 41.79], [-9.97, 8.11, 41.79], [-9.16, 4.84, 41.22], [-5.7, 4.56, 40.7], [0.43, 2.07, 40.12], [-7.66, 3.59, 40.14], [-2.34, 4.37, 40.14], [-1.53, 1.1, 39.57], [-11.75, 6.99, 39.04], [-5.61, 4.49, 38.47], [-11.15, 9.09, 38.49], [-8.39, 6.79, 38.49], [-7.58, 3.52, 37.92], [-1.57, 6.33, 37.39], [-11.66, 6.91, 36.82], [-3.53, 5.36, 36.84], [-0.76, 3.06, 36.84], [-8.51, 12.11, 36.29], [-10.15, 5.68, 35.8], [-1.48, 6.25, 35.17], [-9.56, 7.8, 35.25], [-7.03, 5.29, 35.23], [-3.48, 5.33, 34.62], [-0.04, 4.98, 34.05], [-10.11, 5.7, 33.58], [-1.99, 4.07, 33.56], [0.8, 1.67, 33.64], [-6.95, 10.88, 33.09], [-8.64, 4.51, 32.47], [-0.06, 4.88, 31.79], [-8.24, 6.6, 31.74], [-5.22, 4.67, 32.05], [-2.04, 3.98, 31.38], [-0.63, 0.36, 53.73], [-5.76, 7.22, 53.29], [2.52, 5.54, 53.48], [-8.54, 9.52, 53.42], [-7.73, 6.25, 52.78], [-4.33, 6.02, 52.11], [-0.8, 0.49, 51.65], [-3.75, 8.15, 51.64], [-3.61, 2.82, 51.76], [2.31, 5.71, 51.23], [-7.85, 11.55, 50.57], [-4.34, 6.03, 49.94], [-9.86, 10.62, 50.06], [-7.08, 8.31, 50.07], [-6.28, 5.05, 49.39], [-0.24, 7.83, 48.96], [-7.8, 11.51, 48.38], [-4.78, 3.8, 48.39], [-2.01, 1.5, 48.39], [-9.77, 10.54, 47.82], [-6.31, 10.27, 47.3], [-0.17, 7.77, 46.73], [-8.27, 9.3, 46.74], [-5.5, 7.0, 46.74], [-2.14, 6.81, 46.17], [1.32, 6.53, 45.65], [-6.22, 10.2, 45.08], [-3.2, 2.49, 45.09], [4.68, 6.34, 45.09], [-8.18, 9.23, 44.52], [-4.73, 8.96, 44.0], [1.41, 6.46, 43.42], [-6.69, 7.98, 43.44], [-1.37, 8.76, 43.44], [-0.56, 5.49, 42.87], [2.9, 5.22, 42.35], [-4.64, 8.88, 41.77], [-1.62, 1.17, 41.79], [-7.41, 11.18, 41.79], [-6.6, 7.91, 41.22], [-3.15, 7.64, 40.7], [2.99, 5.15, 40.12], [-5.11, 6.67, 40.14], [0.21, 7.45, 40.14], [1.02, 4.18, 39.57], [-9.19, 10.06, 39.04], [-3.06, 7.57, 38.47], [-8.6, 12.17, 38.49], [-5.83, 9.87, 38.49], [-5.02, 6.6, 37.92], [-4.12, 3.25, 37.39], [-9.1, 9.99, 36.82], [-0.97, 8.44, 36.84], [1.79, 6.14, 36.84], [-11.09, 9.03, 36.28], [-7.6, 8.73, 35.76], [-4.05, 3.18, 35.17], [-7.0, 10.83, 35.25], [-4.41, 8.39, 35.1], [-0.87, 8.35, 34.6], [-2.52, 1.95, 34.07], [-7.6, 8.74, 33.47], [0.65, 7.07, 33.56], [3.45, 4.85, 33.31], [-9.58, 7.8, 33.07], [-6.12, 7.69, 32.22], [-2.51, 1.97, 31.9], [-5.45, 9.76, 31.99], [-2.33, 7.51, 31.76], [0.94, 6.83, 31.4]], "largest_force_eV_per_A": 0.043}, "notes_on_the_results": {"warnings": ["Ag₂BaGeS₄'s bare levels, and so the dipole, are those of its partly filled plane, and may be far from a real surface's. So may the line-up, where the crystals hardly bond.", "The joined cell has rearranged, moving an atom of Ag in Ag₂BaGeS₄ by 3.0 Å, and another search could end elsewhere.", "The crystals have begun to react or mix, and the values include that. These atoms have lost at least half of their shortest bonds to their own crystal, and are bonded to the other: 1 Ag of Ag₂BaGeS₄ (from S to O)."]}, "run_times": ["structure search with the learned potential PET-MAD and D3 (260 atoms): 722 s on 16 vCPUs (AMD EPYC).", "r²SCAN+rVV10 potentials and edges of a bulk crystal in our DFT code, 2 runs (5 to 8 atoms): 5 to 16 s each on 16 vCPUs (AMD EPYC).", "HSE06 band edges of a bulk crystal in our DFT code (8 atoms): 12 s on 16 vCPUs (AMD EPYC).", "HSE06 band edges of a bulk crystal in our DFT code (5 atoms): 61 s on 16 vCPUs (AMD EPYC).", "r²SCAN+rVV10 relaxation of a slab in our DFT code, 3 runs (120 to 260 atoms): 169 to 1,730 s each on 16 vCPUs (Intel Xeon).", "r²SCAN+rVV10 single point of a slab in our DFT code (260 atoms): 579 s on 60 vCPUs (Intel Xeon).", "r²SCAN+rVV10 single point of a slab in our DFT code, 2 runs (120 to 140 atoms): 219 to 411 s each on 16 vCPUs (Intel Xeon)."]}